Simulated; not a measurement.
{"series": "Core-level shifts of the host's atoms around a guest on a site of In next to S on a site of P in zinc-blende InP", "what_changes": "the guest and the charge, and with them at times the shape or the kind of site", "about": "These values are gathered from the members' own records, and the series may have further members that aren't given here. A pair of members is compared in the methods that have both. The methods disagree on it if two put it in opposite orders, each by more than any stated margin, and it's otherwise too close to tell if one is within that margin. Signs are counted likewise. A percentage is null where the mean size is within the margin. Agreement between methods doesn't show that they're right.", "quantities": [{"quantity": "the P 2p shift of any P that is bonded to H, or else of the defect's own P, or else of the one whose bonds it changes most, or if our count of bonds finds none, of the one within 5.5 Å that has the largest initial-state shift, against its own site in the perfect crystal (or, if it's on none, the mean of the sites), in eV", "methods_and_checks": ["Each is a ΔSCF shift in VASP, with a whole core hole, on r²SCAN's structure in a cell of 216 sites, and is positive for a higher binding energy. A small v is a vacancy. This method missed its lab check: r²SCAN's shifts of hosts' atoms were a mean 56% off those measured for the same bonds at surfaces, at interfaces and in films, mostly too large at charged defects and too small at neutral ones, and its shifts of guests were 89% off. That of Si–H in silicon had the wrong sign, and no metal's line was checked. In our tests on a few gas molecules, the frozen core of this PAW file for P made P 2p shifts about 8% larger than all-electron ΔSCF's in PySCF. With one k-point, atoms that should be alike beside a deep defect in silicon can differ in their places and shifts, and the most shifted of them is the one given. This host's narrow gap probably gives it the same error."], "members": [{"member": "Cd_In–S_P(0)", "note": "The P is on or near a site of its own, 2.5 Å from the nearest part of the defect, and has 1 Cd at 2.52 Å and 3 In at 2.53 to 2.54 Å.", "r²SCAN": -0.24, "HSE06": -0.26, "PBEsol": -0.21}, {"member": "Mg_In–S_P(0)", "note": "The P is on or near a site of its own, 2.5 Å from the nearest part of the defect, and has 1 Mg at 2.50 Å and 3 In at 2.53 to 2.55 Å.", "r²SCAN": -0.36, "HSE06": -0.37, "PBEsol": -0.34}], "agreement": {"margin": 0.1, "all methods": {"on_each_member's_sign": {"agree": 2, "disagree": 0}, "on_each_pair's_order": {"agree": 1, "disagree": 0}}, "HSE06 against r²SCAN": {"on_each_member's_sign": {"agree": 2, "disagree": 0}, "on_each_pair's_order": {"agree": 1, "disagree": 0}, "mean_difference": -0.015, "mean_absolute_difference_as_percent_of_the_mean_size": 5.0, "mean_absolute_difference_in_changes_between_members_as_percent_of_their_mean_size": 8.3}, "PBEsol against r²SCAN": {"on_each_member's_sign": {"agree": 2, "disagree": 0}, "on_each_pair's_order": {"agree": 1, "disagree": 0}, "mean_difference": 0.025, "mean_absolute_difference_as_percent_of_the_mean_size": 8.3, "mean_absolute_difference_in_changes_between_members_as_percent_of_their_mean_size": 8.3}}}]}